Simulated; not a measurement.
{"film": "amorphous In–Ga–Zn oxide (In:Ga:Zn = 2:2:1)", "defect": "one F in place of an O", "series": "F atoms in place of O in amorphous In–Ga–Zn oxide (In:Ga:Zn = 2:2:1), from site to site", "method": "Plane-wave PAW DFT in our DFT code, at the one k-point (¼, ¼, ¼) and at the film's own fixed lattice. r²SCAN found the structures, with the middle of a smooth cutoff at 330 eV in the searches and then at 540 eV. HSE06, DD-PBE0 and HISS are single points at those structures, at 510 eV. DD-PBE0 has 1/ε∞ = 0.278 of exact exchange, by the film's calculated ε∞, and HISS is a double range-separated hybrid. An even number of electrons was relaxed without spin, and then tested for a lower magnetic state in r²SCAN, but not in the hybrids. \"HSE06, relaxed\" is no single point, but has each structure converged again in HSE06. At each charge DFT relaxed starting structures about the site. Where a first round of those gave a form of the wanted sort, with an even number of electrons, a learned potential proposed more. The lowest form of that sort was taken, which needn't be the lowest in the cell. Where hops were searched, it then settled, step by step, into any lower minimum that it reaches with its charge kept, either over less than 0.2 eV or, if that minimum is no hop away, by a way no higher than its lowest hop. The film wasn't annealed about it. At +1 it's the ion F⁻ at the chosen O's site, or within 2.5 Å of it. At −1, r²SCAN searched for a form that traps two further electrons on metals, of which one lies within 4.2 Å of that site or of the ion. Where there is none, or the level (+1/−1) lies over the conduction edge, it's a shallow donor as far as this search shows, and any such trap is at most metastable. Its starts had the ion at or beside its site, so that form and level are for an ion that has had no time to diffuse away. Parting into a neutral vacancy and a distant ion is often lower, and is estimated apart, where both were calculated. That adds the vacancy's formation energy to that of the added ion that is its cell's lowest in r²SCAN, with no interaction or barrier. Charge 0 wasn't searched, since all three traps of one electron that we tested gave it to the band in a larger cell. A hop moves the defect by over 1.5 Å, or changes which anions are bonded to each other. It keeps its charge all the way, and in r²SCAN has a barrier back of at least 0.15 eV. Ways on which the charge leaves for a band weren't aimed at, and don't count. A move of under 2.5 Å counts only if the ion both loses a metal and gains one. Changing places with an O was hardly searched. A hop may only cross the void that it's in, and leaving that can take several times as much, so the lowest doesn't show how mobile it is. Its hops were aimed at places between the film's atoms. Most leave its own site vacant, though an O may move in. Those by way of a second vacancy, which may be far lower, weren't searched. A hop's barrier is r²SCAN's highest saddle over the start, with no zero-point energy or correction for images. Where it has several, those within 0.1 eV of that one were tested too, and some lower ones, as where its prefactor is large. Its rate adds the waiting time over any of them that lengthens the wait by a quarter or more in some method. An untested one may still be the slowest. A rate is along that one way, and counts no time in any minimum but the start. A hop's end may fall further. A single hop may be undone, so these aren't the activation energies of diffusion. Climbing-image nudged elastic bands (NEBs) ran towards the likeliest neighbouring minima. A saddle was sought at each hump, and any that converged was relaxed down both sides, until saddles, or NEBs with no hump, joined the two ends, or a few rounds had run. The lowest hops found are given, with each sort of end in turn. Rates are from harmonic transition-state theory with quantum modes and no thermal expansion, times Skodje and Truhlar's tunnelling factor for a parabolic barrier. A prefactor is one saddle's rate divided by exp(−barrier/kT), so it includes the zero-point energy, which the barrier leaves out. Every method's rate has r²SCAN's prefactor, in which any other mode within 15 cm⁻¹ of zero counts as 15. The modes are the whole cell's, at the lower cutoff. Structures and charges are r²SCAN's. A way that was still unjoined after a few rounds of NEBs was dropped, unless those put it under every joined hop, in which case more were run. In, Ga and Zn count as bonded to O, F or N within 2.65, 2.35 and 2.5 Å, and to Cl within 0.35 more. Two anions are bonded within 2.1 Å, or 2.3 with Cl. A metal's count of O leaves out an added O₂. Its bond to O is broken or made if it passes that length by 0.15 Å on both sides.", "film's_making": "The film is modelled by 8 cubic, periodic and stoichiometric cells of 168 atoms, with no surface and no hydrogen of their own. A learned potential cooled each from a melt, at 10 K/ps from 1,900 to 700 K, at no pressure. r²SCAN relaxed the cells to zero pressure, though a cube keeps a shear stress of about 1 GPa, and aged them: it put a vacancy (neutral, and +2) or a proton at each O, or a hydride beside each metal atom, relaxed, undid that and relaxed again, and kept any form that was over 0.04 eV lower with no O–O or metal–metal bond. A wider search can still find lower ones. A sputtered or ALD film isn't made so, and its structure may differ.", "known_errors": "At 14 sites of seven such defects in two compositions, r²SCAN's search was repeated with about twice the starts and paths. Two, of F and Cl in an O's place, found lower starts and hadn't ended. Of the others' 14 lowest barriers, eight stayed within 0.05 eV, and six fell, by 3 to 23%, so a lower hop is often missed. Converged again in cells four times as large, in r²SCAN at the lower cutoff, 13 barriers moved by 0.06 eV (root mean square; 4% of their mean), and one of them by about 20%. Another, which moves 26 atoms, didn't converge there. At the same structures, 94 r²SCAN barriers, none of them O₂'s, differed in VASP by 0.05 eV (root mean square; 4% of their mean), and the oxide ion's by 9%. Against the RPA at the same structures, 131 barriers of F, Cl, N₂ and the oxide ion differed by 8% in r²SCAN, 4% in HSE06, 5% in DD-PBE0 and 14% in HISS (root mean squares, over their mean of 1.3 eV). These defects' prefactors weren't tested, and nor was the harmonic approximation.", "lab_check": "We know of no measured barrier or rate that is surely this defect's, so these values are unchecked.", "cell": {"atoms": "In28 Ga28 Zn14 O98", "side_Å": 12.84, "film's_density_g/cm³": 5.88}, "site": "cell 3, site 80 (InGa2), an O that was chosen at random, apart from its cell's others", "charges": [{"charge": "+1", "start": {"it_is": "a fluoride ion", "its_anions": [{"atom": "F", "its_metals_(and_how_many_O_each_has)": "Ga at 1.94 Å (4 O), Ga at 1.99 Å (4 O), In at 2.54 Å (5 O)", "Bader_charge_e": -0.79}]}, "search": "18 relaxations at neighbouring places, 18 NEBs and 19 saddles, some of which may be the same", "hops": [{"hop": "F moves to another place", "its_move_Å": 4.04, "its_metals": {"kept": "none", "lost": "InGa2", "gained": "InGa"}, "from_its_site_at_the_start_and_the_end_Å": [0.3, 3.8], "an_O_ends_within_1_Å_of_where_it_was": false, "saddles_on_the_way": 6, "film's_change": {"furthest_move": "F by 4.04 Å", "move_over_0.5_Å": "1 F, 10 O, 2 Zn and 2 In", "bonds_broken": "6 In–O, 1 Ga–O and 1 Zn–O", "bonds_made": "1 In–O, 5 Ga–O and 3 Zn–O"}, "saddle": {"its_unstable_mode_moves_most": "F", "its_anions": [{"atom": "F", "its_metals_(and_how_many_O_each_has)": "In at 2.13 Å (4 O), In at 2.44 Å (5 O)", "Bader_charge_e": -0.8}], "atoms_within_3.5_Å_of_the_moving_F_xyz": "F 0.00 0.00 0.00; In -1.73 -0.89 -0.87; In 1.37 0.11 -2.02; O -0.04 -1.49 -2.00; O 0.63 1.78 1.94; O 2.40 1.18 -0.55; Zn 0.74 -2.58 -0.67; O -2.15 1.81 0.51; O 0.52 -2.46 1.47; Ga 2.23 1.42 1.23; O -2.43 -1.24 1.10; Ga -1.08 -1.87 2.21; O -2.39 0.44 -2.35", "imaginary_wavenumber_cm⁻¹": 87}, "end": {"it_is": "a fluoride ion", "its_anions": [{"atom": "F", "its_metals_(and_how_many_O_each_has)": "Ga at 2.02 Å (4 O), In at 2.23 Å (4 O)", "Bader_charge_e": -0.81}]}, "end_over_the_start_eV": {"r²SCAN": 1.0, "HSE06": 0.76, "DD-PBE0": 0.73, "HISS": 0.68, "HSE06, relaxed": 0.75}, "barrier_eV": {"r²SCAN": 1.94, "HSE06": 1.8, "DD-PBE0": 1.8, "HISS": 1.8, "HSE06, relaxed": 1.79}, "barrier's_range_across_methods": {"eV": 0.15, "percent_of_their_mean": 8}, "zero-point_change_eV": 0.02, "rates": {"100 °C": {"prefactor_THz": 27.0, "log10_of_the_rate_per_second": {"r²SCAN": -12.8, "HSE06": -10.8, "DD-PBE0": -10.9, "HISS": -10.9, "HSE06, relaxed": -10.7}, "range_in_decades": 2.1}, "250 °C": {"prefactor_THz": 33.0, "log10_of_the_rate_per_second": {"r²SCAN": -5.2, "HSE06": -3.8, "DD-PBE0": -3.8, "HISS": -3.9, "HSE06, relaxed": -3.7}, "range_in_decades": 1.5}, "400 °C": {"prefactor_THz": 37.0, "log10_of_the_rate_per_second": {"r²SCAN": -1.0, "HSE06": 0.1, "DD-PBE0": 0.1, "HISS": 0.1, "HSE06, relaxed": 0.2}, "range_in_decades": 1.2}}, "notes": ["Much of the cell rearranges on the way, so its barrier and prefactor may depend strongly on the cell's size."]}], "barriers_of_the_other_hops_that_were_found,_in_r²SCAN_at_the_lower_cutoff_eV": [2.05, 2.36, 3.35], "notes": ["r²SCAN's search also met a minimum 0.53 eV under the start, with the defect 3.4 Å away and 2 of the atoms moved by over 0.5 Å."]}], "note_on_the_runs": "A run of rough relaxations has up to four, with the time of all and the steps of the longest.", "run_times": ["rough r²SCAN relaxations of a search, in our DFT code, 5 runs (168 atoms): 389 to 2,769 s each on 4 vCPUs (AMD EPYC, Intel Xeon).", "rough r²SCAN bands, with their saddles and descents, in our DFT code, 18 runs (168 atoms): 495 to 12,173 s each on 4 vCPUs (AMD EPYC, AMD EPYC 9755, Intel Xeon).", "r²SCAN saddle search and single point, in our DFT code (168 atoms): 180 s on 8 vCPUs (AMD EPYC).", "single points in HSE06, DD-PBE0, HISS, with the search for lower states, in our DFT code, 2 runs (168 atoms): 38 to 39 s each on one H100.", "HSE06 saddle search and single point, in our DFT code (168 atoms): 36 s on one H100.", "r²SCAN relaxation and single point, in our DFT code (168 atoms): 309 s on 8 vCPUs (Intel Xeon).", "HSE06 relaxation and single point, in our DFT code (168 atoms): 23 s on one H100.", "the whole cell's rough r²SCAN force constants, by finite differences, in our DFT code, 2 runs (168 atoms): 197 to 230 s each on one H100."]}